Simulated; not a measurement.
{"formula": "Y3Pt5Si", "space_group": "Imma", "property": "orbital make-up of the electronic states", "method": {"name": "r²SCAN, with Löwdin's projections of the states", "program": "our DFT code", "known_error": "In our tests on 61 crystals, our DFT code and VASP agreed within 0.05 eV on a centre and 1 point on a share nine times in ten, but another choice of orbitals often changes a share by 10 to 60% of itself, and typically moves a centre by 0.1 eV, or by 0.3 for an early metal's d and 0.7 for a metal's p."}, "notes": ["Our DFT code projects the states on free atoms' orbitals, made orthogonal by Löwdin's method, and our own script averages over energy, so counts and shares are approximate.", "A shell's centre is the mean energy of the middle 80% of its filled states, over all its element's atoms, and its marks are the means around their 10% and 90% points. Its count includes its share of the bonds, so a formally empty shell has one too.", "Energies are from the Fermi level, and states are counted down to −12 eV, or −17 for Y 4d and Si 3p. A shell may have gaps between its marks, so its centre is a mean and needn't be a level. Weight in a distant band can pull a mark far out, and the centre too.", "Densities of states are of both spins, and are converged to about 5%, except beside narrow peaks and in dips. Those at the Fermi level are averaged over about 0.1 eV, so beside a steep edge they take in its tail.", "The rest of the states lies in shells that aren't named, such as most elements' outer s, or in no orbital, as between the atoms. Most metals' empty p shells aren't projected on, so their neighbours' counts and shares take in part of that weight.", "The d shell of Y is wide enough to take in part of the neighbours' states, so its weight in the filled states and at the Fermi level can be too high.", "These states are calculated without spin–orbit coupling, which would split Pt 5d."], "values": {"filled_shells": {"Y 4d": {"electrons_per_atom": 2.0, "centre_eV": -2.94, "lower_mark_eV": -5.6, "upper_mark_eV": -0.4}, "Pt 5d": {"electrons_per_atom": 9.0, "centre_eV": -3.45, "lower_mark_eV": -5.1, "upper_mark_eV": -1.7}, "Si 3p": {"electrons_per_atom": 2.9, "centre_eV": -4.63, "lower_mark_eV": -6.9, "upper_mark_eV": -0.7}}, "states_at_the_fermi_level_per_eV_per_atom": 0.44, "mean_states_per_eV_per_atom_in_ranges_from_the_fermi_level": {"−1.5 to 0 eV": 0.49, "−0.3 to 0 eV": 0.5, "0 to 0.3 eV": 0.41, "0 to 1.5 eV": 0.46}, "shares_at_the_fermi_level_percent": {"Y 4d": 40, "Pt 5d": 26, "Si 3p": 9, "the rest": 25}, "states_at_the_fermi_level_per_eV_per_atom_of_its_element": {"Y 4d": 0.53, "Pt 5d": 0.21, "Si 3p": 0.38}}, "structure": {"cell": {"a": 7.284, "b": 12.563, "c": 7.429}, "sites": [["Y", "4e", 0, 0.25, 0.6406], ["Y", "8h", 0, 0.0504, 0.2792], ["Pt", "4c", 0.25, 0.25, 0.25], ["Pt", "16j", 0.2055, 0.107, 0.9371], ["Si", "4e", 0, 0.25, 0.0344]], "relaxed_in": "r²SCAN", "starting_structure": "a guess, made by putting other elements into another crystal's structure, and relaxing or resizing it with learned potentials"}, "ground_state": {"method": "r²SCAN", "program": "our DFT code", "energy_above_hull_meV_per_atom": 0, "magnetic_order": "none"}, "notes_on_the_results": {"notes": ["Within 1.5 eV of the Fermi level the density of states, per eV and atom and averaged over about 0.1 eV, is highest (0.67) at the lower end of that range. Within 1.5 eV of the Fermi level it is lowest (0.32) at +1.05 eV."]}, "run_times": {"this_property": ["Our DFT code, r²SCAN single point with density of states (18 atoms, 6×6×6 k-mesh, 11×11×11 k-mesh for the density of states): 64 s on 16 vCPUs (AMD EPYC)."]}}